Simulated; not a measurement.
{"formula": "Ra3Ir(CN)3", "space_group": "P6_3/m", "property": "orbital make-up of the electronic states", "method": {"name": "r²SCAN, with Löwdin's projections of the states", "program": "our DFT code", "known_error": "In our tests on 61 crystals, our DFT code and VASP agreed within 0.05 eV on a centre and 1 point on a share nine times in ten, but another choice of orbitals often changes a share by 10 to 60% of itself, and typically moves a centre by 0.1 eV, or by 0.3 for an early metal's d and 0.7 for a metal's p."}, "notes": ["Our DFT code projects the states on free atoms' orbitals, made orthogonal by Löwdin's method, and our own script averages over energy, so counts and shares are approximate.", "A shell's centre is the mean energy of the middle 80% of its filled states, over all its element's atoms, and its marks are the means around their 10% and 90% points. Its count includes its share of the bonds, so a formally empty shell has one too.", "What a shell has below the lowest energy that is counted, as in the 2s bands of N, O and F, is left out, so its count can be short.", "Energies are from the valence-band top, and states are counted down to −12 eV. A shell may have gaps between its marks, so its centre is a mean and needn't be a level. Weight in a distant band can pull a mark far out, and the centre too.", "The shares of the highest filled and the lowest empty state are means over any states that are degenerate with them. Those within 0.3 eV can differ, since a flatter band nearby can outweigh that state.", "The rest of the states lies in shells that aren't named, such as most elements' outer s, or in no orbital, as between the atoms. Most metals' empty p shells aren't projected on, so their neighbours' counts and shares take in part of that weight.", "The empty d shell of Ra is projected on for the shares, and not for the counts.", "The d shell of Ra is wide enough to take in part of the neighbours' states, so its weight in the filled states can be too high.", "These states are calculated without spin–orbit coupling, which would split Ir 5d.", "The remaining notes are on the crystal's structure and ground state.", "Nearly all the compounds of Ra from which the hull is built are copies of like elements' compounds, so a missing competing phase is likelier than usual."], "values": {"filled_shells": {"Ir 5d": {"electrons_per_atom": 7.8, "centre_eV": -3.61, "lower_mark_eV": -8.5, "upper_mark_eV": -1.8}, "C 2p": {"electrons_per_atom": 2.7, "centre_eV": -5.89, "lower_mark_eV": -9.1, "upper_mark_eV": -2.3}, "N 2p": {"electrons_per_atom": 3.9, "centre_eV": -5.21, "lower_mark_eV": -6.9, "upper_mark_eV": -1.7}}, "shares_within_0.3_eV_of_the_valence_band_top_percent": {"Ra 6d": 34, "N 2p": 25, "C 2p": 19, "the rest": 21}, "shares_within_0.3_eV_of_the_conduction_band_bottom_percent": {"Ra 6d": 48, "C 2p": 20, "N 2p": 13, "Ir 5d": 2, "the rest": 17}, "shares_of_the_highest_filled_state_percent": {"N 2p": 27, "Ra 6d": 27, "C 2p": 19, "the rest": 27}, "shares_of_the_lowest_empty_state_percent": {"Ra 6d": 52, "C 2p": 20, "N 2p": 13, "the rest": 15}}, "structure": {"cell": {"a": 9.455, "c": 5.985}, "sites": [["Ra", "6h", 0.3792, 0.0749, 0.25], ["Ir", "2c", "1/3", "2/3", 0.25], ["C", "6h", 0.1511, 0.699, 0.25], ["N", "6h", 0.035, 0.7238, 0.25]], "relaxed_in": "r²SCAN", "starting_structure": "a guess, made by putting other elements into another crystal's structure, with its cell estimated from like compounds, by learned potentials and a fit to DFT's volumes"}, "ground_state": {"method": "r²SCAN", "program": "our DFT code", "energy_above_hull_meV_per_atom": 0, "magnetic_order": "none"}, "notes_on_the_results": {"notes": ["The remaining notes are on the crystal's structure and ground state.", "At its size, the gap in r²SCAN is typically 20 to 40% too narrow, by our tests, and can be under half the real one."]}, "run_times": {"this_property": ["Our DFT code, r²SCAN single point with density of states, 2 runs (20 atoms, 80 k-points, 490-point k-mesh for the density of states): 57 to 59 s each on 16 vCPUs (Intel Xeon).", "Of these, the runs added for the analysis of the shells (methods run: r²SCAN) used 16 vCPU-minutes.", "Of these, the runs added for the analysis of the band edges (methods run: r²SCAN) used 15 vCPU-minutes.", "A calculation may also rest on runs that weren't added for it."]}}